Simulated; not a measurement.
{"series": "Clusters of 5 atoms on α-cristobalite SiO₂(101) with 4.9 F per nm²", "what_changes": "the metal", "about": "These values are gathered from the members' own records, and the series may have further members that aren't given here. A pair of members is compared in the methods that have both. The methods disagree on it if two put it in opposite orders, each by more than any stated margin, and it's otherwise too close to tell if one is within that margin. Signs are counted likewise. A percentage is null where the mean size is within the margin. Agreement between methods doesn't show that they're right.", "quantities": [{"quantity": "heaped less flat, for the whole cluster (positive if flat is lower), in eV", "methods_and_checks": ["Slab DFT in our DFT code, on the lowest flat and heaped clusters that a search with learned potentials and DFT found. Each semilocal method relaxed those, and any hybrid's or VASP's values are single points. A positive binding is a gain. One that breaks or much stretches a bond of the slab counts as reacted, and is used only where no other was found, or where most clusters react. A cluster is heaped if an atom sits on top of others, or stands over 1.2 Å above one and clearly further from the slab, so an upright one counts. Any other is called flat, and can be tilted, puckered or even three-dimensional. Either may be a saddle. This method missed our own marks against measurements. In r²SCAN+rVV10, dimers' binding on metals had a median error of 47% (0.09 eV; always guessing the measured median gives 34%), too strong in 6 of 14, with the right sign in 10 of 11 changes over 0.1 eV. Lone atoms' binding, nearly all on metals, had a median error of 26% (0.53 eV; always guessing the measured median gives 15%), too strong in 21 of 26, with the right sign in 48 of 62 changes over 0.1 eV. Whether the flat cluster of six is the lower gave the observed wetting in 50 of 59 pairs, and wrongly said 'wets' in 9 and 'does not wet' in 0, while guessing that metals alone are wetted gets 50. No nitride, silica or passivated face was among these. The search can miss a form's lowest cluster, and the slab, its mesh or a sheet's cell can be too small. A search of twice the effort from another seed, on 25 random pairs whose surface mostly stays intact, ended over 0.1 eV lower for 8 of 129 structures and as much higher for 1 (by at most 1.2 eV, or 11% of that one's binding against free atoms). It found 6 forms that the first hadn't, and missed 3. With a denser mesh (and a metal one layer thicker) or a wider sheet, the binding per atom of 12 clusters of four against free atoms moved by at most 0.09 eV (2%). Heaped less flat moved by at most 0.11 eV (10% of its mean size), but for one case whose new search missed the lowest heap, by 2.0 eV."], "members": [{"member": "Ag", "note": "Its own record lists doubts.", "r²SCAN+rVV10": 0.05, "PBEsol": -0.02, "rev-vdW-DF2": 0.05}, {"member": "Al", "note": "Its flat form's atoms differ in height by 0.8 Å, so that form isn't a level layer. A reacted structure lies 1.3 eV lower in r²SCAN+rVV10. Its own record lists doubts.", "r²SCAN+rVV10": 0.07, "PBEsol": 0.01, "rev-vdW-DF2": 0.03}, {"member": "Au", "note": "Its flat form's atoms differ in height by 1.5 Å, so that form isn't a level layer.", "r²SCAN+rVV10": 0.02, "PBEsol": 0.0, "rev-vdW-DF2": 0.02}, {"member": "Co", "note": "Its flat form's atoms differ in height by 1.0 Å, so that form isn't a level layer. Its own record lists doubts.", "r²SCAN+rVV10": -1.38}, {"member": "Cu", "note": "Its own record lists doubts.", "r²SCAN+rVV10": -0.11, "PBEsol": -0.22, "rev-vdW-DF2": 0.07}, {"member": "In", "note": "Its own record lists doubts.", "r²SCAN+rVV10": -0.02, "PBEsol": -0.02, "rev-vdW-DF2": 0.02}, {"member": "Mg", "note": "Its flat form's atoms differ in height by 1.0 Å, so that form isn't a level layer. Its own record lists doubts.", "r²SCAN+rVV10": -0.72, "PBEsol": -0.76, "rev-vdW-DF2": -0.47}, {"member": "Mo", "note": "A reacted structure lies 0.8 eV lower in r²SCAN+rVV10. Its own record lists doubts.", "r²SCAN+rVV10": -3.45}, {"member": "Rh", "note": "Its own record lists doubts.", "r²SCAN+rVV10": -1.52, "PBEsol": -1.86, "rev-vdW-DF2": -1.67}, {"member": "Sb", "note": "Its flat form's atoms differ in height by 1.4 Å, so that form isn't a level layer.", "r²SCAN+rVV10": -1.08, "PBEsol": -1.1, "rev-vdW-DF2": -0.96}, {"member": "Sn", "note": "Its flat form's atoms differ in height by 1.9 Å, so that form isn't a level layer. Its own record lists doubts.", "r²SCAN+rVV10": -0.53, "PBEsol": -0.56, "rev-vdW-DF2": -0.49}, {"member": "Ti", "note": "Its flat form's atoms differ in height by 0.9 Å, so that form isn't a level layer. A reacted structure lies 3.4 eV lower in r²SCAN+rVV10. Its own record lists doubts.", "r²SCAN+rVV10": -1.53}, {"member": "Zn", "note": "Its flat form's atoms differ in height by 1.5 Å, so that form isn't a level layer. Its own record lists doubts.", "r²SCAN+rVV10": -0.57, "PBEsol": -0.61, "rev-vdW-DF2": -0.32}], "agreement": {"margin": 0.05, "all methods": {"on_each_member's_sign": {"agree": 5, "disagree": 1, "too_close_to_tell": 4}, "on_each_pair's_order": {"agree": 33, "disagree": 0, "too_close_to_tell": 12}}, "PBEsol against r²SCAN+rVV10": {"on_each_member's_sign": {"agree": 6, "disagree": 0, "too_close_to_tell": 4}, "on_each_pair's_order": {"agree": 38, "disagree": 0, "too_close_to_tell": 7}, "mean_difference": -0.073, "mean_absolute_difference_as_percent_of_the_mean_size": 15.6, "mean_absolute_difference_in_changes_between_members_as_percent_of_their_mean_size": 14.4}, "rev-vdW-DF2 against r²SCAN+rVV10": {"on_each_member's_sign": {"agree": 5, "disagree": 1, "too_close_to_tell": 4}, "on_each_pair's_order": {"agree": 33, "disagree": 0, "too_close_to_tell": 12}, "mean_difference": 0.069, "mean_absolute_difference_as_percent_of_the_mean_size": 22.8, "mean_absolute_difference_in_changes_between_members_as_percent_of_their_mean_size": 24.6}}}, {"quantity": "binding per atom, against lone adatoms, in eV", "methods_and_checks": ["Slab DFT in our DFT code, on the lowest flat and heaped clusters that a search with learned potentials and DFT found. Each semilocal method relaxed those, and any hybrid's or VASP's values are single points. A positive binding is a gain. One that breaks or much stretches a bond of the slab counts as reacted, and is used only where no other was found, or where most clusters react. A cluster is heaped if an atom sits on top of others, or stands over 1.2 Å above one and clearly further from the slab, so an upright one counts. Any other is called flat, and can be tilted, puckered or even three-dimensional. Either may be a saddle. This method missed our own marks against measurements. In r²SCAN+rVV10, dimers' binding on metals had a median error of 47% (0.09 eV; always guessing the measured median gives 34%), too strong in 6 of 14, with the right sign in 10 of 11 changes over 0.1 eV. Lone atoms' binding, nearly all on metals, had a median error of 26% (0.53 eV; always guessing the measured median gives 15%), too strong in 21 of 26, with the right sign in 48 of 62 changes over 0.1 eV. Whether the flat cluster of six is the lower gave the observed wetting in 50 of 59 pairs, and wrongly said 'wets' in 9 and 'does not wet' in 0, while guessing that metals alone are wetted gets 50. No nitride, silica or passivated face was among these. The search can miss a form's lowest cluster, and the slab, its mesh or a sheet's cell can be too small. A search of twice the effort from another seed, on 25 random pairs whose surface mostly stays intact, ended over 0.1 eV lower for 8 of 129 structures and as much higher for 1 (by at most 1.2 eV, or 11% of that one's binding against free atoms). It found 6 forms that the first hadn't, and missed 3. With a denser mesh (and a metal one layer thicker) or a wider sheet, the binding per atom of 12 clusters of four against free atoms moved by at most 0.09 eV (2%). Heaped less flat moved by at most 0.11 eV (10% of its mean size), but for one case whose new search missed the lowest heap, by 2.0 eV."], "members": [{"member": "Ag", "note": "Its own record lists doubts.", "r²SCAN+rVV10": 1.3, "PBEsol": 1.44, "rev-vdW-DF2": 1.22}, {"member": "Al", "note": "Its flat form's atoms differ in height by 0.8 Å, so that form isn't a level layer. A reacted structure lies 1.3 eV lower in r²SCAN+rVV10. Its own record lists doubts.", "r²SCAN+rVV10": 1.69, "PBEsol": 1.82, "rev-vdW-DF2": 1.52}, {"member": "Au", "note": "Its flat form's atoms differ in height by 1.5 Å, so that form isn't a level layer.", "r²SCAN+rVV10": 1.69, "PBEsol": 1.88, "rev-vdW-DF2": 1.63}, {"member": "Co", "note": "Its flat form's atoms differ in height by 1.0 Å, so that form isn't a level layer. Its own record lists doubts.", "r²SCAN+rVV10": 2.1, "PBEsol": 2.91, "rev-vdW-DF2": 2.45}, {"member": "Cu", "note": "Its own record lists doubts.", "r²SCAN+rVV10": 1.79, "PBEsol": 1.92, "rev-vdW-DF2": 1.62}, {"member": "Fe", "note": "A reacted structure lies 0.5 eV lower in r²SCAN+rVV10. Its own record lists doubts.", "r²SCAN+rVV10": 2.18, "PBEsol": 2.93, "rev-vdW-DF2": 2.42}, {"member": "In", "note": "Its own record lists doubts.", "r²SCAN+rVV10": 1.22, "PBEsol": 1.39, "rev-vdW-DF2": 1.15}, {"member": "Ir", "note": "Its flat form's atoms differ in height by 0.9 Å, so that form isn't a level layer. A reacted structure lies 0.6 eV lower in r²SCAN+rVV10. Its own record lists doubts.", "r²SCAN+rVV10": 3.04, "PBEsol": 3.11}, {"member": "Mg", "note": "Its flat form's atoms differ in height by 1.0 Å, so that form isn't a level layer. Its own record lists doubts.", "r²SCAN+rVV10": 0.39, "PBEsol": 0.44, "rev-vdW-DF2": 0.21}, {"member": "Mn", "note": "Its flat form's atoms differ in height by 1.1 Å, so that form isn't a level layer. Its own record lists doubts.", "r²SCAN+rVV10": 1.29, "PBEsol": 1.82, "rev-vdW-DF2": 1.38}, {"member": "Mo", "note": "A reacted structure lies 0.8 eV lower in r²SCAN+rVV10. Its own record lists doubts.", "r²SCAN+rVV10": 2.49, "PBEsol": 3.82, "rev-vdW-DF2": 3.45}, {"member": "Nb", "note": "A reacted structure lies 1.1 eV lower in r²SCAN+rVV10. Its own record lists doubts.", "r²SCAN+rVV10": 3.42, "PBEsol": 4.37, "rev-vdW-DF2": 4.1}, {"member": "Ni", "note": "In r²SCAN+rVV10 the lone adatom has sunk into the surface, while 5 of the 5 atoms of the cluster that the energies use lie over 1.5 Å higher. So its bindings against lone adatoms include the cost of bringing those up, and don't say how atoms bind when they meet on top of the surface. Its own record lists doubts.", "r²SCAN+rVV10": 1.66, "PBEsol": 1.35, "rev-vdW-DF2": 1.49}, {"member": "Pd", "note": "Its own record lists doubts.", "r²SCAN+rVV10": 1.27, "PBEsol": 1.27, "rev-vdW-DF2": 1.35}, {"member": "Rh", "note": "Its own record lists doubts.", "r²SCAN+rVV10": 2.03, "PBEsol": 2.23, "rev-vdW-DF2": 2.29}, {"member": "Ru", "note": "A reacted structure lies 0.6 eV lower in r²SCAN+rVV10. Its own record lists doubts.", "r²SCAN+rVV10": 2.78}, {"member": "Sb", "note": "Its flat form's atoms differ in height by 1.4 Å, so that form isn't a level layer.", "r²SCAN+rVV10": 2.06, "PBEsol": 2.45, "rev-vdW-DF2": 2.2}, {"member": "Sn", "note": "Its flat form's atoms differ in height by 1.9 Å, so that form isn't a level layer. Its own record lists doubts.", "r²SCAN+rVV10": 2.27, "PBEsol": 2.57, "rev-vdW-DF2": 2.29}, {"member": "Ta", "note": "A reacted structure lies 2.1 eV lower in r²SCAN+rVV10. Its own record lists doubts.", "r²SCAN+rVV10": 4.68, "PBEsol": 5.51, "rev-vdW-DF2": 4.92}, {"member": "Ti", "note": "Its flat form's atoms differ in height by 0.9 Å, so that form isn't a level layer. A reacted structure lies 3.4 eV lower in r²SCAN+rVV10. Its own record lists doubts.", "r²SCAN+rVV10": 2.42, "PBEsol": 3.35}, {"member": "W", "note": "A reacted structure lies 1.9 eV lower in r²SCAN+rVV10. Its own record lists doubts.", "r²SCAN+rVV10": 4.14, "PBEsol": 5.23}, {"member": "Zn", "note": "Its flat form's atoms differ in height by 1.5 Å, so that form isn't a level layer. Its own record lists doubts.", "r²SCAN+rVV10": 0.3, "PBEsol": 0.36, "rev-vdW-DF2": 0.12}], "agreement": {"margin": 0.04, "all methods": {"on_each_member's_sign": {"agree": 21, "disagree": 0}, "on_each_pair's_order": {"agree": 190, "disagree": 9, "too_close_to_tell": 11}}, "PBEsol against r²SCAN+rVV10": {"on_each_member's_sign": {"agree": 21, "disagree": 0}, "on_each_pair's_order": {"agree": 191, "disagree": 7, "too_close_to_tell": 12}, "mean_difference": 0.416, "mean_absolute_difference_as_percent_of_the_mean_size": 21.6, "mean_absolute_difference_in_changes_between_members_as_percent_of_their_mean_size": 41.2}, "rev-vdW-DF2 against r²SCAN+rVV10": {"on_each_member's_sign": {"agree": 18, "disagree": 0}, "on_each_pair's_order": {"agree": 140, "disagree": 2, "too_close_to_tell": 11}, "mean_difference": 0.11, "mean_absolute_difference_as_percent_of_the_mean_size": 12.2, "mean_absolute_difference_in_changes_between_members_as_percent_of_their_mean_size": 31.2}}}, {"quantity": "energy per atom over the bulk metal, in eV", "methods_and_checks": ["Slab DFT in our DFT code, on the lowest flat and heaped clusters that a search with learned potentials and DFT found. Each semilocal method relaxed those, and any hybrid's or VASP's values are single points. A positive binding is a gain. One that breaks or much stretches a bond of the slab counts as reacted, and is used only where no other was found, or where most clusters react. A cluster is heaped if an atom sits on top of others, or stands over 1.2 Å above one and clearly further from the slab, so an upright one counts. Any other is called flat, and can be tilted, puckered or even three-dimensional. Either may be a saddle. This method missed our own marks against measurements. In r²SCAN+rVV10, dimers' binding on metals had a median error of 47% (0.09 eV; always guessing the measured median gives 34%), too strong in 6 of 14, with the right sign in 10 of 11 changes over 0.1 eV. Lone atoms' binding, nearly all on metals, had a median error of 26% (0.53 eV; always guessing the measured median gives 15%), too strong in 21 of 26, with the right sign in 48 of 62 changes over 0.1 eV. Whether the flat cluster of six is the lower gave the observed wetting in 50 of 59 pairs, and wrongly said 'wets' in 9 and 'does not wet' in 0, while guessing that metals alone are wetted gets 50. No nitride, silica or passivated face was among these. The search can miss a form's lowest cluster, and the slab, its mesh or a sheet's cell can be too small. A search of twice the effort from another seed, on 25 random pairs whose surface mostly stays intact, ended over 0.1 eV lower for 8 of 129 structures and as much higher for 1 (by at most 1.2 eV, or 11% of that one's binding against free atoms). It found 6 forms that the first hadn't, and missed 3. With a denser mesh (and a metal one layer thicker) or a wider sheet, the binding per atom of 12 clusters of four against free atoms moved by at most 0.09 eV (2%). Heaped less flat moved by at most 0.11 eV (10% of its mean size), but for one case whose new search missed the lowest heap, by 2.0 eV."], "members": [{"member": "Ag", "note": "Its own record lists doubts.", "r²SCAN+rVV10": 1.63, "PBEsol": 1.6, "rev-vdW-DF2": 1.4}, {"member": "Al", "note": "Its flat form's atoms differ in height by 0.8 Å, so that form isn't a level layer. A reacted structure lies 1.3 eV lower in r²SCAN+rVV10. Its own record lists doubts.", "r²SCAN+rVV10": 1.81, "PBEsol": 1.83, "rev-vdW-DF2": 1.58}, {"member": "Au", "note": "Its flat form's atoms differ in height by 1.5 Å, so that form isn't a level layer.", "r²SCAN+rVV10": 1.77, "PBEsol": 1.74, "rev-vdW-DF2": 1.55}, {"member": "Co", "note": "Its flat form's atoms differ in height by 1.0 Å, so that form isn't a level layer. Its own record lists doubts.", "r²SCAN+rVV10": 2.51, "PBEsol": 2.75, "rev-vdW-DF2": 2.58}, {"member": "Cu", "note": "Its own record lists doubts.", "r²SCAN+rVV10": 2.12, "PBEsol": 2.07, "rev-vdW-DF2": 1.83}, {"member": "Fe", "note": "A reacted structure lies 0.5 eV lower in r²SCAN+rVV10. Its own record lists doubts.", "r²SCAN+rVV10": 2.52, "PBEsol": 2.64, "rev-vdW-DF2": 2.45}, {"member": "Ir", "note": "Its flat form's atoms differ in height by 0.9 Å, so that form isn't a level layer. A reacted structure lies 0.6 eV lower in r²SCAN+rVV10. Its own record lists doubts.", "r²SCAN+rVV10": 3.67, "PBEsol": 3.77, "rev-vdW-DF2": 3.57}, {"member": "Mg", "note": "Its flat form's atoms differ in height by 1.0 Å, so that form isn't a level layer. Its own record lists doubts.", "r²SCAN+rVV10": 1.3, "PBEsol": 1.22, "rev-vdW-DF2": 1.03}, {"member": "Mo", "note": "A reacted structure lies 0.8 eV lower in r²SCAN+rVV10. Its own record lists doubts.", "r²SCAN+rVV10": 3.29, "PBEsol": 3.24, "rev-vdW-DF2": 3.11}, {"member": "Nb", "note": "A reacted structure lies 1.1 eV lower in r²SCAN+rVV10. Its own record lists doubts.", "r²SCAN+rVV10": 2.9, "PBEsol": 2.92, "rev-vdW-DF2": 2.79}, {"member": "Ni", "note": "Its own record lists doubts.", "r²SCAN+rVV10": 2.35, "PBEsol": 2.44, "rev-vdW-DF2": 2.28}, {"member": "Pd", "note": "Its own record lists doubts.", "r²SCAN+rVV10": 2.21, "PBEsol": 2.24, "rev-vdW-DF2": 2.07}, {"member": "Rh", "note": "Its own record lists doubts.", "r²SCAN+rVV10": 2.88, "PBEsol": 3.0, "rev-vdW-DF2": 2.83}, {"member": "Ru", "note": "A reacted structure lies 0.6 eV lower in r²SCAN+rVV10. Its own record lists doubts.", "r²SCAN+rVV10": 3.37, "PBEsol": 3.42, "rev-vdW-DF2": 3.25}, {"member": "Ta", "note": "A reacted structure lies 2.1 eV lower in r²SCAN+rVV10. Its own record lists doubts.", "r²SCAN+rVV10": 3.4, "PBEsol": 3.32, "rev-vdW-DF2": 3.15}, {"member": "Ti", "note": "Its flat form's atoms differ in height by 0.9 Å, so that form isn't a level layer. A reacted structure lies 3.4 eV lower in r²SCAN+rVV10. Its own record lists doubts.", "r²SCAN+rVV10": 2.2, "PBEsol": 2.24}, {"member": "W", "note": "A reacted structure lies 1.9 eV lower in r²SCAN+rVV10. Its own record lists doubts.", "r²SCAN+rVV10": 3.96, "PBEsol": 3.83}, {"member": "Zn", "note": "Its flat form's atoms differ in height by 1.5 Å, so that form isn't a level layer. Its own record lists doubts.", "r²SCAN+rVV10": 1.24, "PBEsol": 1.19, "rev-vdW-DF2": 0.87}], "agreement": {"margin": 0.04, "all methods": {"on_each_member's_sign": {"agree": 18, "disagree": 0}, "on_each_pair's_order": {"agree": 146, "disagree": 0, "too_close_to_tell": 7}}, "PBEsol against r²SCAN+rVV10": {"on_each_member's_sign": {"agree": 18, "disagree": 0}, "on_each_pair's_order": {"agree": 147, "disagree": 0, "too_close_to_tell": 6}, "mean_difference": 0.0183, "mean_absolute_difference_as_percent_of_the_mean_size": 2.9, "mean_absolute_difference_in_changes_between_members_as_percent_of_their_mean_size": 11.0}, "rev-vdW-DF2 against r²SCAN+rVV10": {"on_each_member's_sign": {"agree": 16, "disagree": 0}, "on_each_pair's_order": {"agree": 115, "disagree": 0, "too_close_to_tell": 5}, "mean_difference": -0.164, "mean_absolute_difference_as_percent_of_the_mean_size": 7.1, "mean_absolute_difference_in_changes_between_members_as_percent_of_their_mean_size": 14.1}}}]}